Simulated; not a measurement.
{"formula": "Cs2Ti(BO3)2", "space_group": "R-3m", "property": "effective masses", "method": {"name": "r²SCAN without spin–orbit coupling or phonons, as the bare bands' conductivity masses, averaged over each edge's carriers at 300 K", "program": "The DFT code and BoltzTraP2 26.3.1", "known_error": "In our tests against HSE06 with spin–orbit coupling, r²SCAN's mean masses were 8% off for the electrons of 12 semiconductors and 13% off for the holes of nine, which were mostly too light."}, "notes": ["A carrier's mass is the harmonic mean over directions.", "The distance to the next band is the least at one k-point, among the states within 0.1 eV of the edge.", "Values are capped at 50 mₑ. A heavier mass is only rough, and the interpolation's noise can make it far too light.", "The remaining notes are on the crystal's structure and ground state.", "The gap in r²SCAN is typically 20 to 30% too narrow, by our tests."], "structure": {"cell": {"a": 5.18, "c": 22.191}, "sites": [["Cs", "6c", 0, 0, 0.2199], ["Ti", "3a", 0, 0, 0], ["B", "6c", 0, 0, 0.3817], ["O", "18h", 0.1536, 0.8464, 0.6158]], "relaxed_in": "r²SCAN", "starting_structure": "a guess, made by putting other elements into a structure that a learned potential had relaxed, and scaling its cell"}, "values": {"electron_mass_mₑ": 1.9, "electron_masses_by_direction_mₑ": {"in the ab plane": 1.3, "along c": 21}, "electron_density_of_states_mass_mₑ": 2.5, "effective_density_of_conduction_states_at_300_K_per_cm3": 9.9e+19, "conduction_bottom_at": "Γ", "distance_to_the_next_conduction_band_eV": 0.43, "hole_mass_mₑ": 1.7, "hole_masses_by_direction_mₑ": {"in the ab plane": 1.1, "along c": "over 50"}, "hole_density_of_states_mass_mₑ": 3.4, "effective_density_of_valence_states_at_300_K_per_cm3": 1.6e+20, "valence_top_at": "Γ", "distance_to_the_next_valence_band_eV": 0.48}, "ground_state": {"method": "r²SCAN", "program": "dft", "energy_above_hull_meV_per_atom": 52, "magnetic_order": "none"}, "notes_on_the_results": {"notes": ["Holes, whose edge lies at Γ: 1.15 mₑ in the ab plane and 31000 along c, with a harmonic mean of 1.72. Their density-of-states mass, with all bands and valleys, is 3.44 mₑ. At the edge's own wavevector, the next band lies 0.48 eV lower. Among the states within 0.1 eV of the edge, that vertical distance is no smaller."]}, "run_times": {"this_property": ["r²SCAN single point with band energies, 4 runs (11 atoms, 49 k-points): from 5 s (bands at 1 k-point) to 13 s (bands at 82 k-points) on 4 vCPUs (Intel Xeon), summing to 39 s.", "r²SCAN single point with band energies, 2 runs (11 atoms, 49 k-points, bands at 320 k-points): 11 to 12 s each on 16 vCPUs (Intel Xeon).", "BoltzTraP2, band interpolation and Boltzmann transport (11 atoms, 3 bands, 180 irreducible k-points): 4 s on 4 vCPUs (AMD EPYC).", "Together these used 9.0 vCPU-minutes."]}}